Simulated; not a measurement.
{"material": "I-43d Bi₄Si₃O₁₂(110) on Pca2₁ ZrO₂(110)", "family": "junctions of semiconductors and insulators", "design": {"substrate": "ZrO2 Pca2_1", "film": "Bi4Si3O12", "fit": 1}, "method": "One abrupt interface between two stoichiometric slabs in vacuum, at 0 K, with the film strained to the substrate. Indices are on the axes of each space group's standard setting. Each crystal was relaxed beforehand in r²SCAN+rVV10 in VASP. The learned potential PET-MAD ranked its faces and endings, and with D3 chose the arrangement, and but for magnetic metals and some other magnets set the film's thinning and inner displacements and each slab's far face, which DFT holds as they are. r²SCAN+rVV10 in our DFT code (PAW, 480 eV, dipole correction) relaxed up to 6 Å on each side of the interface, and the same atoms of each slab alone, for up to three pairs of endings. The values are those of the pair with the highest work of separation less the cost of its two cuts, which is the potential's less what the bare slabs gain in DFT. Band edges are those of the unstrained bulk crystals in HSE06, plus any spin–orbit shift, lined up by the atoms' potentials in each slab's middle, and followed to the interface along any field there. The spin–orbit shifts of Bi₄Si₃O₁₂ are HSE06's own, on that build. They're how far the whole zone's edges move, against the mean potential, when the coupling is turned on. The spin–orbit shifts of ZrO₂ are from r²SCAN in VASP.", "check_against_measurements": {"summary": "The valence offsets were compared with published measurements on 103 pairs, whatever face was measured, and the conduction offsets on 40, many of them derived from measured gaps. They were 0.91 and 0.93 eV off (root mean square). Half of the valence offsets were within 0.38 eV, but 19 missed by over 1 eV, and the worst by 3.9 eV. Sorted afterwards, those with a face that is said to be made neutral by a partly filled plane, or with a warning of a field, did no better than predicting no change, and those with a gap of over 6 eV were about 1.2 eV off. The work and the dipole are unchecked. About a fifth of the library was added after this comparison: most of its magnets, ordered alloys and semimetals, every crystal of over 24 atoms, and those with Pr, Nd or a noble gas.", "properties": {"valence offset": {"bar": "missed, with a mean error in a change of 0.92 eV, against a bar of 0.35 and 1.76 for predicting no change", "least_change_taken_as_resolved": "0.95 eV"}, "conduction offset": {"bar": "missed, with a mean error in a change of 0.70 eV, against a bar of 0.35 and 1.42 for predicting no change", "least_change_taken_as_resolved": "0.95 eV"}}}, "warnings": ["Only those faces of Bi₄Si₃O₁₂ that have small cells were tried, so it may have one of lower energy.", "Nothing tests how far the two crystals would react in time, or whether this interface could be grown. Other faces, endings or oxygen contents can give very different values."], "caution": "Some of these results are doubtful; see the notes after them.", "substrate": {"formula": "ZrO2", "space_group": "Pca2_1", "lattice_lengths_A": [5.272, 5.064, 5.085], "face": "(110)", "cells_in_the_ending": 1, "outer_planes_before_relaxing": "ZrO₃, Zr at 0.4 Å, O at 0.9 Å, O at 1.3 Å", "on_the_relaxed_bare_face": "each element's outermost atom lies at a depth of 0.0 Å for O and 0.4 Å for Zr", "hse06_gap_eV": 5.5, "r2scan_rvv10_gap_without_spin_orbit_coupling_eV": 4.39, "spin_orbit_coupling_included": true, "bare_ionisation_energy_eV": 6.96, "bare_electron_affinity_eV": 1.46}, "film": {"formula": "Bi4Si3O12", "space_group": "I-43d", "lattice_lengths_A": [10.239, 10.239, 10.239], "face": "(110)", "cells_in_the_ending": 1, "outer_planes_before_relaxing": "O, Bi at 0.6 Å, O at 1.1 Å, BiSiO₂ at 1.7 Å (the cut goes through a plane of Bi₂, and leaves it partly filled, with Bi)", "on_the_relaxed_bare_face": "each element's outermost atom lies at a depth of 0.0 Å for O, 0.7 Å for Bi and 1.3 Å for Si", "note": "The lattice lengths are the unstrained crystal's, and the bare levels the strained film's.", "hse06_gap_eV": 4.69, "r2scan_rvv10_gap_without_spin_orbit_coupling_eV": 4.54, "spin_orbit_coupling_included": true, "bare_ionisation_energy_eV": 7.24, "bare_electron_affinity_eV": 2.54}, "fit": "1 cell of Bi₄Si₃O₁₂(110) on 2 of ZrO₂(110), with [1-1-1] along [1-11], in 74.3 Å² and 215 atoms; the film is strained by +1.0% and −0.7% in the plane and +0.0% along its normal", "values": {"valence_offset_eV": 1.44, "conduction_offset_eV": 0.63, "work_of_separation_J_per_m2": 1.65, "shortest_distance_across_A": 2.03, "interface_dipole_eV": 1.72, "alignment": "staggered (type II), with the lower conduction edge in ZrO₂ and the higher valence edge in Bi₄Si₃O₁₂"}, "standard_errors": {}, "definitions": {"valence_offset_eV": "The film's valence edge less the substrate's.", "conduction_offset_eV": "The film's conduction edge less the substrate's.", "work_of_separation_J_per_m2": "The energy to part the interface into two relaxed slabs, with the film still strained.", "shortest_distance_across_A": "The shortest distance between an atom of the substrate and one of the film.", "interface_dipole_eV": "How far joining raises the film's levels against the substrate's, from where a common vacuum level puts them."}, "search": ["the learned potential PET-MAD, with D3's dispersion, relaxed 64 placings of 2 pairs of endings, and has a work of separation of 1.61 J/m² for this one", "ZrO₂ ends, before relaxing and in one cell of its face, in ZrO₃, Zr at 0.4 Å, O at 0.9 Å, O at 1.3 Å", "Bi₄Si₃O₁₂ ends, before relaxing and in one cell of its face, in O, Bi at 0.6 Å, O at 1.1 Å, BiSiO₂ at 1.7 Å (the cut goes through a plane of Bi₂, and leaves it partly filled, with Bi)"], "other_endings": ["in the same DFT with ZrO₂ ending in O, Zr₂O at 0.6 Å, O₂ at 0.9 Å, ZrO₃ at 2.4 Å, which ranks 0.46 J/m² behind: valence offset +0.39 eV, conduction offset −0.42 eV, dipole +0.58 eV and work of separation 1.33 J/m², with a bare ionisation energy of 7.05 eV for ZrO₂ and O–Zr nearest across (its joined cell's furthest atom, of O, moved 1.55 Å; less sure, for a rearranged joined cell and a rearranged bare slab)"], "bonding": "shortest distance across 2.03 Å (O–Zr, the film's atom first); contacts within 1.17 times their covalent radii and 0.7 Å of both atoms' shortest: O–Zr 5.4 per nm² at 2.03–2.49 Å, Bi–O 4.0 per nm² at 2.18–2.50 Å", "structure": {"cell_A": [[5.085, 7.31, 0.0], [-5.085, 7.31, 0.0], [0.0, 0.0, 50.4]], "symbols": "O O O Zr Zr O O Zr Zr O O O O O O Zr Zr O O Zr Zr O O O O O O Zr Zr O O Zr Zr O O O O O O Zr Zr O O Zr Zr O O O O O O Zr Zr O O Zr Zr O O O O O O Zr Zr O O Zr Zr O O O O O O Zr Zr O O Zr Zr O O O O O O Zr Zr O O Zr Zr O O O O O O Zr Zr O O Zr Zr O O O O O O Zr Zr O O Zr Zr O O O O Bi O Si O O Bi O O Si O O Bi O O Si O O Bi Bi O O Si O O Bi O O Si O O Bi O O Si O O Bi Bi O O Si O O Bi O O Si O O Bi O O Si O O Bi Bi O O Si O O Bi O O Si O O Bi O O Si O O Bi Bi O O Si O O Bi O O Si O O Bi O O Si O Bi O", "substrate_atoms": 120, "positions_from_the_learned_potential_A": [[1.22, 3.36, 7.07], [-1.64, 7.77, 7.11], [-1.23, 10.57, 7.28], [0.04, 4.95, 7.52], [-0.07, 1.58, 7.56], [0.86, 6.87, 7.62], [3.31, 5.37, 8.44], [-2.53, 10.69, 8.86], [2.57, 7.21, 8.87], [-3.81, 9.0, 9.18], [0.77, 4.56, 9.3], [-1.24, 8.93, 9.3], [1.26, 6.86, 10.68], [-1.82, 11.28, 10.73], [3.81, 6.76, 10.84], [0.03, 1.26, 10.99], [-0.02, 5.09, 11.14], [0.71, 3.1, 11.59], [-1.83, 8.9, 12.04], [2.55, 6.93, 12.56], [-2.53, 10.71, 12.68], [1.27, 5.25, 12.81], [-4.38, 8.01, 12.9], [-1.27, 12.42, 12.93], [1.27, 3.08, 14.35], [-1.83, 7.49, 14.38], [-1.27, 10.25, 14.48], [0.01, 4.8, 14.61], [0.01, 1.26, 14.73], [0.71, 6.6, 15.24], [3.25, 5.1, 15.7], [-2.53, 10.44, 16.21], [2.55, 6.9, 16.33], [-3.81, 8.76, 16.46], [0.71, 4.2, 16.55], [-1.27, 8.62, 16.59], [1.27, 6.58, 18.0], [-1.83, 11.0, 18.04], [3.81, 6.45, 18.13], [0.01, 0.99, 18.26], [0.01, 4.77, 18.38], [0.71, 2.8, 18.9], [-1.84, 8.62, 19.31], [2.56, 6.66, 19.87], [-2.53, 10.41, 19.96], [1.28, 4.95, 20.13], [-4.41, 7.68, 20.24], [-1.26, 12.13, 20.26], [1.27, 2.69, 21.66], [3.34, 6.99, 21.82], [-1.31, 10.04, 21.76], [-0.05, 4.38, 21.87], [0.01, 0.89, 22.08], [0.4, 6.34, 22.39], [-1.45, 12.04, 23.4], [-2.58, 10.06, 23.47], [2.11, 6.2, 23.48], [-3.69, 8.38, 23.59], [1.17, 4.32, 23.54], [-1.19, 8.44, 23.81], [1.22, 10.67, 7.07], [3.44, 7.77, 7.11], [-1.23, 3.26, 7.28], [0.04, 12.26, 7.52], [-0.07, 8.89, 7.56], [-4.23, 6.87, 7.62], [-1.77, 5.37, 8.44], [2.55, 10.69, 8.86], [-2.52, 7.21, 8.87], [1.28, 9.0, 9.18], [0.77, 11.87, 9.3], [3.85, 8.93, 9.3], [-3.82, 6.86, 10.68], [-1.82, 3.97, 10.73], [-1.27, 6.76, 10.84], [0.03, 8.57, 10.99], [-0.02, 12.4, 11.14], [0.71, 10.41, 11.59], [3.25, 8.9, 12.04], [-2.53, 6.93, 12.56], [2.55, 10.71, 12.68], [1.27, 12.56, 12.81], [0.71, 8.01, 12.9], [-1.27, 5.11, 12.93], [1.27, 10.39, 14.35], [3.25, 7.49, 14.38], [-1.27, 2.94, 14.48], [0.01, 12.11, 14.61], [0.01, 8.57, 14.73], [-4.38, 6.6, 15.24], [-1.83, 5.1, 15.7], [2.55, 10.44, 16.21], [-2.53, 6.9, 16.33], [1.27, 8.76, 16.46], [0.71, 11.51, 16.55], [3.81, 8.62, 16.59], [-3.81, 6.58, 18.0], [-1.83, 3.69, 18.04], [-1.27, 6.45, 18.13], [0.01, 8.3, 18.26], [0.01, 12.08, 18.38], [0.71, 10.11, 18.9], [3.26, 8.59, 19.35], [-2.54, 6.63, 19.83], [2.53, 10.41, 19.94], [1.26, 12.27, 20.09], [0.8, 7.79, 20.2], [-1.3, 4.82, 20.21], [1.26, 10.2, 21.69], [-1.82, 7.25, 21.57], [-1.3, 2.57, 21.67], [-0.0, 11.84, 21.92], [0.03, 8.36, 22.06], [-4.25, 6.22, 22.65], [-1.7, 4.75, 23.1], [2.53, 10.17, 23.43], [-2.35, 6.74, 23.52], [1.58, 8.29, 23.47], [0.95, 11.14, 24.13], [2.04, 6.17, 25.48], [-0.83, 12.07, 43.33], [0.3, 14.0, 42.61], [-2.72, 6.84, 42.38], [-0.41, 11.18, 42.05], [0.51, 9.86, 42.19], [0.52, 12.33, 41.29], [1.25, 4.58, 41.72], [-0.69, 5.35, 41.49], [3.28, 9.35, 41.22], [-1.74, 6.51, 41.12], [-1.72, 10.84, 41.1], [-0.97, 7.9, 40.69], [1.23, 8.64, 40.68], [0.06, 0.27, 40.53], [0.78, 2.8, 40.69], [-0.51, 1.81, 40.31], [1.68, 5.73, 40.0], [-2.51, 6.07, 39.73], [0.51, 13.04, 39.14], [-2.12, 9.49, 39.43], [0.14, 9.76, 38.94], [-0.81, 2.16, 38.75], [2.26, 5.59, 38.48], [3.42, 6.71, 38.26], [-2.19, 11.42, 38.23], [-1.08, 4.69, 38.21], [1.91, 11.42, 37.97], [-4.05, 7.31, 37.7], [1.0, 10.14, 37.56], [1.05, 5.81, 37.4], [1.86, 8.85, 37.14], [3.98, 8.33, 36.93], [-2.17, 8.9, 36.88], [-1.63, 6.32, 36.85], [-2.82, 7.42, 36.66], [-0.89, 3.54, 36.34], [0.11, 10.61, 36.27], [-2.0, 10.79, 35.76], [0.54, 7.13, 35.75], [2.65, 6.95, 35.24], [-3.44, 7.2, 35.17], [-0.27, 3.76, 34.85], [0.92, 2.67, 34.65], [0.37, 5.25, 34.62], [1.44, 11.99, 34.58], [-0.68, 12.5, 34.37], [-1.49, 9.46, 34.1], [3.53, 6.51, 33.94], [-1.49, 3.58, 33.78], [4.43, 7.8, 33.51], [-3.64, 8.33, 33.31], [0.3, 7.73, 33.27], [0.94, 10.3, 33.26], [-0.28, 9.24, 33.04], [-3.42, 5.82, 32.72], [2.65, 6.09, 32.64], [0.54, 5.87, 32.13], [3.08, 9.53, 32.14], [0.1, 2.43, 31.63], [-0.88, 9.48, 31.54], [-2.82, 5.59, 31.23], [-1.6, 6.64, 31.01], [-2.25, 4.08, 31.0], [-1.1, 11.98, 30.96], [1.89, 4.14, 30.76], [1.08, 7.27, 30.53], [1.0, 2.85, 30.32], [1.01, 13.09, 30.21], [-3.21, 8.83, 29.95], [-1.1, 8.31, 29.69], [2.96, 8.91, 29.6], [3.5, 6.36, 29.69], [2.3, 7.42, 29.45], [-1.17, 10.9, 29.03], [0.17, 3.25, 28.98], [-1.94, 3.51, 28.47], [-4.52, 7.21, 28.59], [-2.43, 6.79, 28.14], [1.7, 7.15, 27.97], [-0.3, 11.06, 27.69], [0.87, 9.94, 27.74], [0.47, 12.52, 27.52], [1.46, 4.6, 27.02], [-0.64, 5.19, 27.01], [-1.55, 2.44, 26.61], [-1.59, 6.5, 26.77], [-1.2, 11.11, 26.31], [-0.72, 7.83, 26.53], [1.28, 8.34, 26.26], [0.06, 0.39, 26.28], [1.03, 2.85, 25.74], [-0.29, 1.87, 25.73], [-2.59, 6.19, 25.49], [0.0, 12.79, 25.32], [-0.96, 1.77, 24.2]], "relaxed_positions_A": [[1.22, 3.36, 7.07], [-1.64, 7.77, 7.11], [-1.23, 10.57, 7.28], [0.04, 4.95, 7.52], [-0.07, 1.58, 7.56], [0.86, 6.87, 7.62], [3.31, 5.37, 8.44], [-2.53, 10.69, 8.86], [2.57, 7.21, 8.87], [-3.81, 9.0, 9.18], [0.77, 4.56, 9.3], [-1.24, 8.93, 9.3], [1.26, 6.86, 10.68], [-1.82, 11.28, 10.73], [3.81, 6.76, 10.84], [0.03, 1.26, 10.99], [-0.02, 5.09, 11.14], [0.71, 3.1, 11.59], [-1.83, 8.9, 12.04], [2.55, 6.93, 12.56], [-2.53, 10.71, 12.68], [1.27, 5.25, 12.81], [-4.38, 8.01, 12.9], [-1.27, 12.42, 12.93], [1.27, 3.08, 14.35], [-1.83, 7.49, 14.38], [-1.27, 10.25, 14.48], [0.01, 4.8, 14.61], [0.01, 1.26, 14.73], [0.71, 6.6, 15.24], [3.25, 5.1, 15.7], [-2.53, 10.44, 16.21], [2.55, 6.9, 16.33], [-3.81, 8.76, 16.46], [0.71, 4.2, 16.55], [-1.27, 8.62, 16.59], [1.27, 6.58, 18.0], [-1.83, 11.0, 18.04], [3.81, 6.45, 18.13], [0.01, 0.99, 18.26], [0.01, 4.77, 18.38], [0.71, 2.8, 18.9], [-1.84, 8.62, 19.28], [2.57, 6.67, 19.86], [-2.55, 10.38, 19.97], [1.26, 4.97, 20.14], [-4.41, 7.68, 20.25], [-1.3, 12.14, 20.19], [1.27, 2.67, 21.68], [3.45, 6.85, 21.83], [-1.3, 10.07, 21.72], [-0.04, 4.39, 21.87], [0.05, 0.9, 22.12], [0.37, 6.37, 22.48], [-1.34, 11.97, 23.5], [-2.56, 10.06, 23.53], [2.15, 6.2, 23.5], [-3.62, 8.33, 23.58], [1.24, 4.36, 23.48], [-1.12, 8.49, 23.8], [1.22, 10.67, 7.07], [3.44, 7.77, 7.11], [-1.23, 3.26, 7.28], [0.04, 12.26, 7.52], [-0.07, 8.89, 7.56], [-4.23, 6.87, 7.62], [-1.77, 5.37, 8.44], [2.55, 10.69, 8.86], [-2.52, 7.21, 8.87], [1.28, 9.0, 9.18], [0.77, 11.87, 9.3], [3.85, 8.93, 9.3], [-3.82, 6.86, 10.68], [-1.82, 3.97, 10.73], [-1.27, 6.76, 10.84], [0.03, 8.57, 10.99], [-0.02, 12.4, 11.14], [0.71, 10.41, 11.59], [3.25, 8.9, 12.04], [-2.53, 6.93, 12.56], [2.55, 10.71, 12.68], [1.27, 12.56, 12.81], [0.71, 8.01, 12.9], [-1.27, 5.11, 12.93], [1.27, 10.39, 14.35], [3.25, 7.49, 14.38], [-1.27, 2.94, 14.48], [0.01, 12.11, 14.61], [0.01, 8.57, 14.73], [-4.38, 6.6, 15.24], [-1.83, 5.1, 15.7], [2.55, 10.44, 16.21], [-2.53, 6.9, 16.33], [1.27, 8.76, 16.46], [0.71, 11.51, 16.55], [3.81, 8.62, 16.59], [-3.81, 6.58, 18.0], [-1.83, 3.69, 18.04], [-1.27, 6.45, 18.13], [0.01, 8.3, 18.26], [0.01, 12.08, 18.38], [0.71, 10.11, 18.9], [3.27, 8.59, 19.35], [-2.54, 6.63, 19.85], [2.52, 10.41, 20.0], [1.25, 12.28, 20.06], [0.85, 7.84, 20.23], [-1.31, 4.81, 20.22], [1.24, 10.35, 21.84], [-1.78, 7.29, 21.55], [-1.28, 2.55, 21.67], [-0.12, 11.95, 21.84], [0.06, 8.41, 22.08], [-4.15, 6.14, 22.69], [-1.68, 4.73, 23.1], [2.58, 10.18, 23.56], [-2.25, 6.73, 23.52], [1.68, 8.28, 23.41], [1.3, 10.99, 24.76], [2.1, 6.14, 25.47], [-0.69, 12.09, 43.37], [0.44, 14.01, 42.65], [-2.59, 6.86, 42.42], [-0.28, 11.19, 42.09], [0.65, 9.88, 42.23], [0.65, 12.35, 41.33], [1.39, 4.6, 41.76], [-0.55, 5.37, 41.53], [3.42, 9.37, 41.26], [-1.6, 6.53, 41.16], [-1.58, 10.86, 41.14], [-0.83, 7.92, 40.73], [1.36, 8.65, 40.72], [0.2, 0.28, 40.58], [0.91, 2.81, 40.73], [-0.37, 1.83, 40.35], [1.81, 5.75, 40.04], [-2.38, 6.09, 39.77], [0.64, 13.06, 39.18], [-1.99, 9.5, 39.47], [0.28, 9.78, 38.98], [-0.67, 2.17, 38.79], [2.4, 5.61, 38.52], [3.55, 6.73, 38.3], [-2.06, 11.44, 38.27], [-0.94, 4.71, 38.25], [2.04, 11.44, 38.01], [-3.92, 7.33, 37.74], [1.13, 10.16, 37.6], [1.18, 5.82, 37.45], [2.0, 8.87, 37.18], [4.12, 8.35, 36.97], [-2.04, 8.92, 36.93], [-1.49, 6.34, 36.89], [-2.68, 7.44, 36.7], [-0.75, 3.56, 36.38], [0.24, 10.63, 36.31], [-1.87, 10.81, 35.8], [0.67, 7.15, 35.79], [2.79, 6.97, 35.28], [-3.3, 7.22, 35.21], [-0.14, 3.78, 34.89], [1.05, 2.68, 34.7], [0.5, 5.27, 34.66], [1.58, 12.01, 34.62], [-0.54, 12.52, 34.41], [-1.36, 9.48, 34.15], [3.67, 6.52, 33.98], [-1.35, 3.6, 33.82], [4.56, 7.82, 33.55], [-3.51, 8.35, 33.35], [0.43, 7.75, 33.31], [1.08, 10.32, 33.3], [-0.14, 9.26, 33.08], [-3.29, 5.84, 32.77], [2.78, 6.11, 32.68], [0.67, 5.89, 32.18], [3.21, 9.55, 32.18], [0.24, 2.45, 31.67], [-0.74, 9.5, 31.58], [-2.69, 5.6, 31.27], [-1.47, 6.66, 31.05], [-2.11, 4.09, 31.04], [-0.97, 12.0, 31.0], [2.02, 4.16, 30.8], [1.22, 7.29, 30.56], [1.14, 2.87, 30.36], [1.16, 13.11, 30.24], [-3.08, 8.84, 29.98], [-0.96, 8.33, 29.74], [3.09, 8.92, 29.6], [3.64, 6.37, 29.72], [2.43, 7.43, 29.48], [-1.03, 10.9, 29.1], [0.3, 3.27, 29.02], [-1.79, 3.52, 28.51], [-4.38, 7.22, 28.62], [-2.29, 6.81, 28.15], [1.84, 7.12, 27.99], [-0.17, 11.07, 27.75], [0.99, 9.93, 27.8], [0.62, 12.51, 27.57], [1.58, 4.62, 27.03], [-0.51, 5.22, 27.01], [-1.34, 2.47, 26.65], [-1.44, 6.55, 26.78], [-1.12, 11.14, 26.41], [-0.58, 7.88, 26.55], [1.42, 8.39, 26.32], [0.26, 0.4, 26.28], [1.2, 2.87, 25.63], [-0.12, 1.87, 25.73], [-2.41, 6.27, 25.49], [0.16, 12.73, 25.39], [-0.86, 1.76, 24.21]], "largest_force_eV_per_A": 0.061}, "notes_on_the_results": {"warnings": ["Bi₄Si₃O₁₂'s bare levels, and so the dipole, are those of its partly filled plane, and may be far from a real surface's. So may the line-up, where the crystals hardly bond.", "The joined cell has rearranged, moving an atom of O in ZrO₂ by 3.2 Å, and another search could end elsewhere.", "The crystals have begun to react or mix, and the values include that. These atoms have lost at least half of their shortest bonds to their own crystal, and are bonded to the other: 2 O of ZrO₂ (from Zr to Bi).", "Alone, the slab of Bi₄Si₃O₁₂ has rearranged, moving an atom of O by 1.2 Å. Its bare levels are that slab's, and the work is measured against it.", "The comparison with measurements had no search of the whole zone, and took every spin–orbit shift from r²SCAN, so it doesn't test how the edges of Bi₄Si₃O₁₂ are found here."]}, "run_times": ["structure search with the learned potential PET-MAD and D3 (215 atoms): 788 s on 16 vCPUs (AMD EPYC).", "r²SCAN+rVV10 potentials and edges of a bulk crystal in our DFT code, 2 runs (12 to 38 atoms): 8 to 25 s each on 16 vCPUs (AMD EPYC, Intel Xeon).", "HSE06 band edges of a bulk crystal in our DFT code (12 atoms): 8 s on 16 vCPUs (AMD EPYC).", "HSE06 band edges of a bulk crystal in our DFT code (38 atoms): 42 s on 60 vCPUs (AMD EPYC).", "r²SCAN+rVV10 relaxation of a slab in our DFT code, 5 runs (95 to 215 atoms): 35 to 1,087 s each on 16 vCPUs (AMD EPYC, Intel Xeon).", "r²SCAN+rVV10 single point of a slab in our DFT code, 2 runs (215 atoms): 219 to 343 s each on 60 vCPUs (Intel Xeon).", "r²SCAN+rVV10 single point of a slab in our DFT code, 3 runs (95 to 120 atoms): 54 to 187 s each on 16 vCPUs (AMD EPYC, Intel Xeon).", "HSE06 band edges of ZrO₂, at listed points and over the zone, in our DFT code (12 atoms): 14 s on 16 vCPUs (AMD EPYC).", "HSE06 band edges of Bi₄Si₃O₁₂, at listed points and over the zone, in our DFT code (38 atoms): 83 s on 16 vCPUs (Intel Xeon).", "HSE06 band edges of Bi₄Si₃O₁₂ over the zone, without and with spin–orbit coupling, each started from r²SCAN, in our DFT code (38 atoms): 3,776 s on 16 vCPUs (Intel Xeon)."]}